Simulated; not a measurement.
{"what": "One H atom of 25 eV hits bare Si(100), with buckled dimers (p(2×2)), after adding 13.5 F per nm², along the normal, as an ion from a plasma would", "aimed_at": "a point 0.1 Å from the highest Si atom", "series": "Other records change one of the energy, the projectile, the angle, the aim and the surface.", "method": "Born–Oppenheimer dynamics on r²SCAN forces from plane-wave PAW DFT in VASP, at a cutoff of 400 eV, with the PAW files Si_GW, H_GW and F_GW_new, the Γ point, Gaussian smearing of 0.08 eV and no dipole correction. Our script moved the atoms by velocity Verlet, with a varying time step. The slab was relaxed in r²SCAN, to forces of 0.04 eV/Å, and starts at rest, with no thermal or zero-point motion. The H arrives as a neutral atom with 25 eV far from the surface, and stands for an ion that has been neutralised on its way in. It starts spin-polarised, and the total spin is free to change. The atoms at the slab's back are on weak springs, with friction and a mass of at least 16 daltons, so that they take up the shock as a deep solid would. Atoms over 6.1 Å to the side of the first contact have a weaker friction, which takes up what would have spread sideways, unless the projectile has touched them or they're off their sites. Spin-polarised states are tried as atoms come loose. They're also tried every 70 steps while a bond is broken. If a trial's state is lower, and the atom or group that gains the moment is loose, that gets the difference back as motion, having been pulled back by too high a state. Otherwise the difference is lost. Whatever comes clear of the slab is taken out of the cell, and its energy is corrected for the rest of its way by calculating it and the slab apart. The run ends 60 fs after the last atom had 1 eV or was on its way out, or at a limit of time or steps. It goes on for up to 510 fs after the hardest collision while a halogen, or a projectile heavier than He, is driven in and most of the energy is potential, since it may then rebound. If a bond has changed, an atom other than H is over 2 Å from its place, or the slab has gained or lost an atom, it's then relaxed with its back held, which is a sudden quench.", "surface": "The slab was cut from the bulk crystal, with 7 atomic layers and an H-capped back. The lowest 2 layers and their H are held. The p(2×2) buckling stands in for the real face's closely related c(4×2). The modified layer is the lowest of 15,369 structures that a search on learned potentials tried, of which r²SCAN+rVV10 in our DFT code relaxed and ranked the best. It needn't be the form that a plasma leaves. For this impact it was repeated sideways, to 2 times the area. The cell is Si₁₁₂F₃₂H₃₂, over 236 Å², and 10.9 Å thick. Here only 64 atoms count as its back, and the rest are free. Before the impact, as judged by distance, 32 of the cell's 32 F atoms are already bonded to the host (as 4 SiF, 8 SiF₂ and 4 SiF₃).", "known_errors": "This is one trajectory, and no yield or mean. The first collision changes smoothly with the aim and the energy, but what leaves and what damage stays can change wholly with a shift of a few tenths of an Å, as a real surface's vibrations would bring. The surface is undamaged, where one under a plasma is soon disordered. The electrons stay in their ground state, so an ion's neutralisation energy and any heating of the electrons are left out. Along the part of its path that lies no more than 1 Å outside the slab, Lindhard and Scharff's formula puts the projectile's loss to them at 0.5 eV (2% of its energy), which is only a rough guide for so slow an atom. The usual cells' sizes and frictions were tested with the learned potential NEP89 and a ZBL repulsion, on 780 impacts of Ar at 25 to 75 eV on 13 surfaces, against cells of about 800 to 1,500 atoms, which for the amorphous ones were wider but no deeper. The projectile's fate was the same in 97%, and the energy that it kept differed by a mean 0.4% of the impact's. Where either cell lost an atom off its top, both lost as many in about 70%. The counts of broken bonds differed by 28% of their mean. This sort of impact hasn't been checked against measurements.", "depths": "Depths count down from the host's top, which is the highest atom of its own elements in the slab at rest, outside any loose molecule, and are negative above that. Bonds are judged by distance.", "first_atoms_near_the_line_of_flight_in_r²SCAN": [{"atom": "F", "depth_Å": -0.78, "off_the_line_by_Å": 1.3, "bonded_to": "1 Si", "its_shortest_bond_Å": 1.6, "Bader_charge_e": -0.83}, {"atom": "F", "depth_Å": -0.59, "off_the_line_by_Å": 1.5, "bonded_to": "1 Si", "its_shortest_bond_Å": 1.59, "Bader_charge_e": -0.83}, {"atom": "Si", "depth_Å": 0.0, "off_the_line_by_Å": 0.1, "bonded_to": "2 Si and 2 F", "its_shortest_bond_Å": 1.59, "Bader_charge_e": 1.69}, {"atom": "Si", "depth_Å": 2.37, "off_the_line_by_Å": 0.18, "bonded_to": "4 Si", "its_shortest_bond_Å": 2.33}], "outcome_in_r²SCAN": "The H is reflected, and keeps 21.88 eV (87.5% of its energy). Nothing else leaves within 75 fs. No bond is left broken or new.", "the_trajectory_in_r²SCAN": {"fs": 75, "steps": 100, "the_projectile's_greatest_depth_Å": -0.69, "its_closest_approaches_Å": {"F": 1.33, "Si": 0.7}, "what_came_clear": [{"what": "H", "through": "the top", "clear_after_fs": 9, "kinetic_energy_far_away_eV": 21.88, "degrees_from_the_normal": 11, "turned_by_degrees": 169, "cost_of_the_rest_of_its_way_when_taken_out_eV": 0.02}], "greatest_kinetic_energy_of_one_of_the_slab's_atoms_eV": {"Si": {"in_the_trajectory": 2.8, "from_a_head-on_collision_of_two_free_atoms": 3.34}, "F": {"in_the_trajectory": 0.77, "from_a_head-on_collision_of_two_free_atoms": 4.78}}, "where_the_energy_is_at_the_end_eV": {"the_motion_of_all_that_left": 21.88, "the_motion_of_all_that_stayed": 1.69, "potential_energy": 1.37, "taken_up_by_friction": 0.01, "lost_in_changes_of_electronic_state": 0.0, "lost_by_the_total's_error": 0.05}, "some_steps": {"columns": ["fs", "the projectile's depth, Å", "its kinetic energy, eV", "its nearest atom, Å", "the slab's kinetic energy, eV", "the potential energy, eV"], "rows": [[0.1, -3.34, 25.02, "F 2.86", 0.0, -0.02], [1.0, -2.71, 24.99, "F 2.32", 0.0, 0.01], [2.0, -2.08, 24.71, "F 1.83", 0.0, 0.29], [2.9, -1.45, 23.44, "Si 1.45", 0.0, 1.55], [4.0, -0.8, 9.04, "Si 0.81", 0.13, 15.8], [4.5, -0.69, 0.12, "Si 0.70", 0.8, 24.22], [5.7, -1.16, 19.11, "Si 1.22", 2.86, 2.97], [6.7, -1.79, 21.55, "F 1.71", 2.89, 0.53], [7.7, -2.41, 21.88, "F 2.17", 2.74, 0.35], [8.6, -3.02, 21.92, "F 2.70", 2.54, 0.51], [51.3, null, null, null, 0.91, 2.22]]}}, "the_hardest_collision": {"about": "The step with the greatest force on the projectile, before anything had left. Its potential energy counts from the slab at rest and the projectile far away, and is a single point in each method on r²SCAN's structures. ", "fs": 4.5, "depth_Å": -0.69, "nearest_atom": "Si", "distance_Å": 0.7, "r²SCAN_force_eV_per_Å": 97.5, "the_projectile's_kinetic_energy_eV": 0.12, "potential_energy_eV": {"r²SCAN": 24.22, "r²SCAN+rVV10": 24.2, "PBEsol": 23.97, "RPBE": 24.37}, "the_methods'_spread": "0.40 eV, which is 2% of the impact's energy"}, "starting_structure": {"about": "36 atoms at and beneath the first contact, relaxed in r²SCAN. All places are in Cartesian Å, with x and y from the aim, and z from the host's top. The line of flight crosses x = y = 0 at z = 0.00.", "cell": [[10.872, 10.872, 0.0], [-10.872, 10.872, 0.0], [0.0, 0.0, 24.9]], "r²SCAN_gap_on_these_k-points_eV": 1.62, "atoms": ["F -1.68 -3.01 0.98", "F 3.28 2.53 0.93", "F 1.29 -0.11 0.78", "F 1.56 -3.60 0.70", "F -0.86 1.23 0.59", "F -0.97 4.36 0.53", "F 4.32 -0.94 0.50", "F -3.47 1.03 0.39", "F 2.15 4.71 0.37", "Si -0.09 -0.03 0.00", "Si -1.03 -2.13 -0.19", "Si 2.54 3.30 -0.23", "F -4.46 -3.15 -0.53", "F 1.13 2.60 -0.54", "Si 1.05 -3.25 -0.78", "F -2.50 -4.98 -0.81", "Si -4.03 1.87 -0.85", "Si -1.37 4.74 -0.96", "F 2.97 0.66 -1.01", "Si 3.97 -0.62 -1.02", "Si 2.79 -2.31 -2.12", "Si -2.49 3.08 -2.14", "Si 0.28 -4.99 -2.16", "Si -5.19 0.40 -2.23", "Si 3.51 3.65 -2.31", "Si -1.87 -1.82 -2.35", "Si -0.17 -0.07 -2.37", "Si -3.75 -0.93 -3.48", "Si -1.14 1.74 -3.52", "Si 4.38 1.84 -3.56", "Si -1.04 -3.63 -3.59", "Si 1.58 -0.97 -3.61", "Si 0.27 3.14 -4.81", "Si 2.95 0.48 -4.86", "Si -2.50 0.44 -4.92", "Si 0.29 -2.33 -5.00"]}, "run_times": ["r²SCAN relaxation in VASP (176 atoms): 3,871 s on 32 vCPUs (AMD EPYC).", "single points of a free atom or molecule in VASP, in several spin states (r²SCAN) (1 atoms): 30 s on 16 vCPUs (AMD EPYC).", "a leg of a r²SCAN trajectory in VASP, 2 runs (177 atoms): 5,658 to 7,458 s each on 32 vCPUs (AMD EPYC).", "single points in VASP (r²SCAN, r²SCAN+rVV10, PBEsol, RPBE), 2 runs (176 to 177 atoms): 600 to 718 s each on 32 vCPUs (AMD EPYC).", "single points of a free atom or molecule in VASP, in several spin states (r²SCAN, r²SCAN+rVV10, PBEsol, RPBE) (1 atoms): 65 s on 16 vCPUs (AMD EPYC).", "r²SCAN single point in VASP, with Bader's charges by critic2 (176 atoms): 1,008 s on 32 vCPUs (AMD EPYC)."]}